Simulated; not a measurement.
{"subject": "Diffusion of C along the (11-21)[1-100] symmetric tilt boundary of Ru (hcp)", "series": ["Solutes and the host's own atoms diffusing along the (11-21)[1-100] symmetric tilt boundary of Ru (hcp), in which the moving element changes", "Diffusion of C along grain boundaries of Ru (hcp), in which the boundary changes", "Diffusion of C along the (11-21)[1-100] symmetric tilt boundary of metals, in which the host changes"], "method": "Plane-wave PAW r²SCAN, at a cutoff of 450 eV, with no spin–orbit coupling, zero-point energy, tunnelling or entropy. The periodic cell has 160 sites and one defect, 9.4 Å from its images. Its size is fixed, as are the atoms at its second boundary, 12.9 Å away. The perfect crystal's cell has 96 sites, and meshes that are about as dense. A learned potential proposed the defect's forms and the hops between them, some of several atoms at once, within about 4.5 Å of the boundary. An optimiser of ours then relaxed on r²SCAN's forces the forms that might be lowest, and the forms and saddles of the lowest routes, aiming at 0.03 eV/Å, on 5 k-points and with a Gaussian smearing of 0.25 eV. Those runs had no spin. Hops in which atoms pass from site to site in a ring round the cell were left out. Each relaxed hop was traced from end to end, in steps that move no atom by more than about 1 Å, so a short one may have no points but its ends and its top. No frequencies were calculated. Each energy is a single point on 29 k-points, with a search for lower electronic states, extrapolated from a smearing of 0.15 eV. There the program solves a few k-points and interpolates to the rest, and the search's trials take a coarser mesh. The other methods are such single points on r²SCAN's deciding structures, on 29 k-points, scaled to their own volume of Ru: PBEsol (390 eV, lengths × 0.9954) and RPBE (390 eV, lengths × 1.0116). Lengths, charges and moments are r²SCAN's. A route is a chain of hops that carries C on without end, at least partly along the named direction, and its migration barrier is its highest point over that defect's lowest form. Each activation energy counts from the lowest state in its own cell, so where the boundary binds the mover it can have a higher one than the crystal and still carry more. An activation energy adds the cost of forming that defect from the lowest state of C in the same cell, with the host's atoms taken from or given to the perfect crystal. C was made to travel only as an interstitial.", "known_errors": "In random cases without a gap, a second search, twice as hard and on another potential, changed the easiest direction's value by 0.03 eV on average (2% of the mean value), and by over 0.1 eV in 4 of 32, and the other direction's by 0.02 eV on average (1% of the mean value), and by over 0.1 eV in 3 of 32. In tests, mostly of metals' grain boundaries, a new search in a cell of about twice the area changed the easiest direction's value by 0.15 eV on average (8% of the mean value), and by over 0.1 eV in 7 of 12, and the other direction's by 0.13 eV on average (6% of the mean value), and by over 0.1 eV in 3 of 11. One ordered boundary or interface at 0 K isn't a real one, which is more disordered and has many routes.", "lab_check": "This sort missed its lab check, of activation energies in metals. Differences between guests in one metal were off by 0.41 eV, or 148% of their measured size. Differences between metals' self-diffusion were off by 0.50 eV, or 54% of their measured size. Most guests' measurements are of the triple product, which includes segregation, and were compared with the route's top over the guest in the perfect crystal. The median of three of our higher-energy boundaries stood for a polycrystal. Each was taken in its easiest direction, though a real polycrystal needs the harder ones too.", "clean_boundary": {"method": "r²SCAN", "crystal": "hcp", "disorientation_deg": 35.21, "energy_J_m2": 0.995, "excess_volume_A": 0.05, "work_of_separation_J_m2": 6.13, "roomiest_hole_radius_A": 1.89, "roomiest_hole_radius_in_the_bulk_A": 1.89, "repeat_in_coincidence_cells": 1, "found_by": "A search of 2,897 trials on interatomic potentials, ranked by the learned PET-MAD, varied the grains' slide, the boundary's number of atoms and its repeat, at the crystal's composition. r²SCAN relaxed the lowest candidates, and this is the lowest of those that ended soundly, or the simplest that ties with it."}, "in_the_perfect_crystal": [{"defect": "C on a site", "searched": {"PET-MAD": {"starts": 5, "forms": 1}, "r²SCAN": {"forms": 1}}, "forms": [{"form": "A", "C": {"neighbours_A": {"Ru": [1.97, 1.97, 1.98, 1.98, 2.21]}, "next_atom_beyond_those_A": 3.15, "Voronoi_volume_A3": 11.5, "from_the_nearest_Ru_site_A": 1.59, "Bader_charge_e": -0.76}, "over_the_lowest_form_eV": {"r²SCAN": 0.0}}], "lowest_form_over_the_lowest_state_of_C_here_eV": {"r²SCAN": 1.9, "PBEsol": 2.12, "RPBE": 1.84}}, {"defect": "C as an interstitial", "searched": {"PET-MAD": {"starts": 23, "forms": 2, "paths": 15}, "r²SCAN": {"forms": 1, "paths": 1, "further_tops_looked_at": 1}}, "forms": [{"form": "A", "C": {"neighbours_A": {"Ru": [2.0, 2.0, 2.0, 2.0, 2.0, 2.0]}, "next_atom_beyond_those_A": 3.34, "Voronoi_volume_A3": 8.0, "Bader_charge_e": -0.9}, "over_the_lowest_form_eV": {"r²SCAN": 0.0}}], "lowest_form_over_the_lowest_state_of_C_here_eV": {"r²SCAN": 0.0, "PBEsol": 0.0, "RPBE": 0.0}, "main_hops": [{"hop": 1, "between_forms": ["A", "A"], "atoms_that_move_A": [["C", 2.13]], "C_at_the_top": {"neighbours_A": {"Ru": [1.83, 1.83, 1.83]}, "next_atom_beyond_those_A": 2.65, "Voronoi_volume_A3": 9.3, "Bader_charge_e": -0.63}, "top_over_its_two_ends_eV": {"r²SCAN": [1.46, 1.46]}, "top_over_the_lowest_form_eV": {"r²SCAN": 1.46}}], "lowest_route_in_any_direction": {"hops_in_a_repeat": 2, "repeat_A": 4.26, "highest_hop": 1, "migration_barrier_eV": {"r²SCAN": 1.46, "PBEsol": 1.58, "RPBE": 1.39}}}], "at_the_boundary": [{"defect": "C on a site", "searched": {"PET-MAD": {"starts": 23, "forms": 7}, "r²SCAN": {"forms": 2}}, "forms": [{"form": "A", "C": {"height_A": 0.85, "neighbours_A": {"Ru": [2.0, 2.0, 2.03, 2.07]}, "next_atom_beyond_those_A": 2.63, "Voronoi_volume_A3": 11.8, "from_the_nearest_Ru_site_A": 0.89, "Bader_charge_e": -0.69}, "over_the_lowest_form_eV": {"r²SCAN": 0.0}}]}, {"defect": "C as an interstitial", "searched": {"PET-MAD": {"starts": 76, "forms": 16, "paths": 194}, "r²SCAN": {"forms": 3, "paths": 4, "further_tops_looked_at": 12}}, "forms": [{"form": "A", "C": {"height_A": 0.3, "neighbours_A": {"Ru": [1.92, 1.92, 2.03, 2.04, 2.05, 2.21]}, "next_atom_beyond_those_A": 3.15, "Voronoi_volume_A3": 8.5, "Bader_charge_e": -0.86}, "over_the_lowest_form_eV": {"r²SCAN": 0.0}}, {"form": "B", "C": {"height_A": 0.95, "neighbours_A": {"Ru": [1.95, 1.96, 2.01, 2.03, 2.03, 2.11]}, "next_atom_beyond_those_A": 3.21, "Voronoi_volume_A3": 8.3, "Bader_charge_e": -0.89}, "over_the_lowest_form_eV": {"r²SCAN": 0.06}}, {"form": "C", "C": {"height_A": 0.31, "neighbours_A": {"Ru": [1.89, 1.9, 1.98, 2.07, 2.08]}, "next_atom_beyond_those_A": 2.46, "Voronoi_volume_A3": 8.7, "Bader_charge_e": -0.81}, "over_the_lowest_form_eV": {"r²SCAN": 0.22}}], "lowest_form_over_the_lowest_state_of_C_here_eV": {"r²SCAN": 0.0, "PBEsol": 0.0, "RPBE": 0.0}, "main_hops": [{"hop": 1, "between_forms": ["A", "A"], "atoms_that_move_A": [["C", 1.41]], "C_at_the_top": {"height_A": 0.01, "neighbours_A": {"Ru": [1.91, 1.92, 1.95, 1.95]}, "next_atom_beyond_those_A": 2.53, "Voronoi_volume_A3": 8.6, "Bader_charge_e": -0.8}, "top_over_its_two_ends_eV": {"r²SCAN": [0.43, 0.43]}, "top_over_the_lowest_form_eV": {"r²SCAN": 0.43}}, {"hop": 2, "between_forms": ["A", "C"], "atoms_that_move_A": [["C", 2.43]], "C_at_the_top": {"height_A": 0.24, "neighbours_A": {"Ru": [1.83, 1.83, 1.89, 2.14]}, "next_atom_beyond_those_A": 2.54, "Voronoi_volume_A3": 9.3, "Bader_charge_e": -0.72}, "top_over_its_two_ends_eV": {"r²SCAN": [0.95, 0.73]}, "top_over_the_lowest_form_eV": {"r²SCAN": 0.95}}, {"hop": 3, "between_forms": ["A", "C"], "atoms_that_move_A": [["C", 2.51]], "C_at_the_top": {"height_A": 0.68, "neighbours_A": {"Ru": [1.82, 1.87, 1.93, 1.95]}, "next_atom_beyond_those_A": 2.75, "Voronoi_volume_A3": 9.4, "Bader_charge_e": -0.7}, "top_over_its_two_ends_eV": {"r²SCAN": [1.09, 0.87]}, "top_over_the_lowest_form_eV": {"r²SCAN": 1.09}}], "lowest_route_along_[1-100]": {"hops_in_a_repeat": 3, "repeat_A": {"[1-100]": 2.34, "[11-2-6]": 4.47}, "highest_hop": 3, "migration_barrier_eV": {"r²SCAN": 1.09, "PBEsol": 1.23, "RPBE": 1.04}}, "lowest_route_along_[11-2-6]": {"hops_in_a_repeat": 3, "repeat_A": {"[1-100]": 2.34, "[11-2-6]": 4.47}, "highest_hop": 3, "migration_barrier_eV": {"r²SCAN": 1.09, "PBEsol": 1.23, "RPBE": 1.04}}}], "result": {"in the perfect crystal": {"carried_in_r²SCAN_by": "C as an interstitial", "activation_energy_eV": {"r²SCAN": 1.46, "PBEsol": 1.58, "RPBE": 1.39}}, "along [1-100]": {"carried_in_r²SCAN_by": "C as an interstitial", "activation_energy_eV": {"r²SCAN": 1.09, "PBEsol": 1.23, "RPBE": 1.04}}, "along [11-2-6]": {"carried_in_r²SCAN_by": "C as an interstitial", "activation_energy_eV": {"r²SCAN": 1.09, "PBEsol": 1.23, "RPBE": 1.04}}, "segregation_energy_eV_negative_if_bound": {"r²SCAN": -0.34, "PBEsol": -0.32, "RPBE": -0.3}, "easiest_top_over_the_lowest_state_in_the_perfect_crystal_eV": {"r²SCAN": 0.76, "PBEsol": 0.9, "RPBE": 0.74}, "easiest_direction_less_the_perfect_crystal_eV": {"r²SCAN": -0.37, "PBEsol": -0.35, "RPBE": -0.35}, "agreement": "The methods agree on the sign. In r²SCAN, PBEsol and RPBE the activation energy is lower along the boundary. They span 0.02 eV, or 5% of the largest.", "with_the_segregation_energy_counted": {"about": "That difference plus the segregation energy is the change in the activation energy of the flux of C, while it's dilute and in equilibrium with the perfect crystal. A strongly bound one soon fills its sites, and then gains less.", "easiest_direction_less_the_perfect_crystal_eV": {"r²SCAN": -0.7, "PBEsol": -0.68, "RPBE": -0.65}, "agreement": "The methods agree on the sign. In r²SCAN, PBEsol and RPBE that flux has a lower activation energy along the boundary. They span 0.05 eV, or 7% of the largest."}, "log10_rates": {"about": "The common logarithm of (kT/h) exp(−E/kT), per second, with that activation energy as E. The prefactor is assumed, and entropies and correlation are left out, so it may be off by a few powers of ten.", "at_100_C": {"easiest direction": {"r²SCAN": -1.8, "PBEsol": -3.7, "RPBE": -1.2, "spread": 2.5}, "perfect crystal": {"r²SCAN": -6.8, "PBEsol": -8.4, "RPBE": -5.9, "spread": 2.5}}, "at_400_C": {"easiest direction": {"r²SCAN": 5.0, "PBEsol": 3.9, "RPBE": 5.4, "spread": 1.5}, "perfect crystal": {"r²SCAN": 2.2, "PBEsol": 1.3, "RPBE": 2.7, "spread": 1.4}}}}, "structures": {"of": "C as an interstitial, at the boundary, relaxed in r²SCAN", "cell_A": [[9.3673, 0.0, 0.0], [-4.6836, 8.9433, 0.0], [0.0, 0.0, 25.8807]], "boundary_at_z_A": 12.94, "symbols": "Ru Ru Ru Ru Ru Ru Ru Ru Ru Ru Ru Ru Ru Ru Ru Ru Ru Ru Ru Ru Ru Ru Ru Ru Ru Ru Ru Ru Ru Ru Ru Ru Ru Ru Ru Ru Ru Ru Ru Ru Ru Ru Ru Ru Ru Ru Ru Ru Ru Ru Ru Ru Ru Ru Ru Ru Ru Ru Ru Ru Ru Ru Ru Ru Ru Ru Ru Ru Ru Ru Ru Ru Ru Ru Ru Ru Ru Ru Ru Ru Ru Ru Ru Ru Ru Ru Ru Ru Ru Ru Ru Ru Ru Ru Ru Ru Ru Ru Ru Ru Ru Ru Ru Ru Ru Ru Ru Ru Ru Ru Ru Ru Ru Ru Ru Ru Ru Ru Ru Ru Ru Ru Ru Ru Ru Ru Ru Ru Ru Ru Ru Ru Ru Ru Ru Ru Ru Ru Ru Ru Ru Ru Ru Ru Ru Ru Ru Ru Ru Ru Ru Ru Ru Ru Ru Ru Ru Ru Ru Ru C", "lowest_form_A": [[2.34, 2.52, 0.0], [1.03, 0.38, 0.72], [0.16, 2.82, 1.34], [3.35, 0.81, 1.94], [1.33, 0.81, 23.94], [-0.16, 2.82, 24.54], [3.65, 0.38, 25.16], [0.0, 6.99, 0.0], [-1.31, 4.85, 0.72], [-2.18, 7.29, 1.34], [1.01, 5.28, 1.94], [-1.01, 5.28, 23.94], [-2.5, 7.29, 24.54], [1.31, 4.85, 25.16], [7.02, 2.52, 0.0], [5.72, 0.38, 0.72], [4.84, 2.82, 1.34], [8.03, 0.81, 1.94], [6.02, 0.81, 23.94], [4.53, 2.82, 24.54], [8.33, 0.38, 25.16], [4.68, 6.99, 0.0], [3.38, 4.85, 0.72], [2.5, 7.29, 1.34], [5.69, 5.28, 1.94], [3.68, 5.28, 23.94], [2.18, 7.29, 24.54], [5.99, 4.85, 25.16], [2.5, 3.23, 2.6], [0.97, 1.2, 3.24], [0.19, 3.66, 3.88], [3.31, 1.63, 4.53], [2.53, 4.07, 5.18], [0.98, 2.04, 5.82], [2.53, 0.01, 6.46], [3.32, 2.45, 7.09], [0.2, 0.43, 7.74], [0.98, 2.86, 8.39], [2.55, 0.84, 9.03], [-1.35, 3.29, 9.68], [0.17, 1.26, 10.32], [1.0, 3.68, 10.96], [2.49, 1.6, 11.62], [-1.29, 4.11, 12.22], [-0.06, 1.94, 12.94], [1.29, 4.08, 13.66], [2.04, 1.51, 14.4], [-1.0, 3.65, 14.9], [-0.19, 1.21, 15.58], [1.35, 3.26, 16.23], [2.14, 0.79, 16.86], [-0.98, 2.83, 17.5], [-0.2, 0.39, 18.15], [1.36, 2.42, 18.79], [2.15, -0.02, 19.44], [-0.98, 2.02, 20.06], [2.15, 4.05, 20.7], [1.37, 1.62, 21.35], [-0.19, 3.65, 22.0], [3.71, 1.2, 22.64], [2.18, 3.22, 23.28], [0.16, 7.7, 2.6], [-1.37, 5.68, 3.24], [-2.15, 8.13, 3.88], [0.97, 6.1, 4.53], [0.19, 8.54, 5.18], [-1.37, 6.52, 5.82], [0.19, 4.48, 6.46], [0.98, 6.92, 7.09], [-2.15, 4.89, 7.74], [-1.37, 7.34, 8.38], [0.2, 5.31, 9.03], [-3.69, 7.77, 9.67], [-2.18, 5.74, 10.31], [-1.33, 8.15, 10.98], [0.17, 6.13, 11.58], [-3.66, 8.57, 12.22], [-2.36, 6.43, 12.96], [-1.02, 8.55, 13.66], [-0.15, 6.11, 14.27], [-3.37, 8.06, 14.91], [-2.5, 5.69, 15.57], [-0.98, 7.72, 16.19], [-0.2, 5.27, 16.84], [-3.32, 7.3, 17.5], [-2.53, 4.86, 18.14], [-0.98, 6.9, 18.79], [-0.19, 4.46, 19.42], [-3.32, 6.49, 20.06], [-0.19, 8.53, 20.7], [-0.97, 6.09, 21.35], [-2.53, 8.12, 22.0], [1.37, 5.67, 22.64], [-0.16, 7.7, 23.28], [7.18, 3.23, 2.6], [5.66, 1.2, 3.24], [4.87, 3.66, 3.88], [8.0, 1.63, 4.53], [7.22, 4.08, 5.18], [5.66, 2.04, 5.82], [7.21, 0.02, 6.46], [8.0, 2.45, 7.09], [4.88, 0.42, 7.73], [5.66, 2.86, 8.38], [7.22, 0.84, 9.04], [3.32, 3.3, 9.66], [4.85, 1.26, 10.31], [5.71, 3.7, 10.95], [7.2, 1.67, 11.57], [3.41, 4.2, 12.1], [4.84, 1.96, 12.86], [6.05, 4.08, 13.68], [6.87, 1.62, 14.3], [3.68, 3.64, 14.93], [4.53, 1.2, 15.58], [6.03, 3.25, 16.2], [6.82, 0.8, 16.84], [3.71, 2.84, 17.48], [4.48, 0.39, 18.14], [6.04, 2.43, 18.79], [6.83, -0.01, 19.42], [3.7, 2.02, 20.06], [6.84, 4.05, 20.7], [6.05, 1.61, 21.35], [4.49, 3.65, 22.0], [8.39, 1.2, 22.64], [6.87, 3.22, 23.28], [4.84, 7.7, 2.6], [3.32, 5.68, 3.24], [2.53, 8.13, 3.88], [5.65, 6.1, 4.53], [4.87, 8.55, 5.18], [3.32, 6.52, 5.82], [4.87, 4.48, 6.45], [5.66, 6.92, 7.09], [2.54, 4.9, 7.73], [3.32, 7.34, 8.38], [4.88, 5.32, 9.03], [0.97, 7.77, 9.67], [2.48, 5.75, 10.28], [3.36, 8.15, 10.99], [4.89, 6.17, 11.56], [1.07, 8.57, 12.21], [2.3, 6.42, 12.95], [3.64, 8.53, 13.67], [4.52, 6.08, 14.25], [1.32, 8.12, 14.9], [2.18, 5.7, 15.56], [3.7, 7.71, 16.2], [4.5, 5.29, 16.86], [1.36, 7.3, 17.49], [2.15, 4.87, 18.15], [3.7, 6.9, 18.79], [4.49, 4.46, 19.42], [1.36, 6.5, 20.06], [4.49, 8.53, 20.7], [3.71, 6.09, 21.35], [2.15, 8.12, 22.0], [6.05, 5.67, 22.64], [4.53, 7.7, 23.28], [2.98, 2.72, 13.24]], "top_of_the_easiest_route_A": [[2.34, 2.52, 0.0], [1.03, 0.38, 0.72], [0.16, 2.82, 1.34], [3.35, 0.81, 1.94], [1.33, 0.81, 23.94], [-0.16, 2.82, 24.54], [3.65, 0.38, 25.16], [0.0, 6.99, 0.0], [-1.31, 4.85, 0.72], [-2.18, 7.29, 1.34], [1.01, 5.28, 1.94], [-1.01, 5.28, 23.94], [-2.5, 7.29, 24.54], [1.31, 4.85, 25.16], [7.02, 2.52, 0.0], [5.72, 0.38, 0.72], [4.84, 2.82, 1.34], [8.03, 0.81, 1.94], [6.02, 0.81, 23.94], [4.53, 2.82, 24.54], [8.33, 0.38, 25.16], [4.68, 6.99, 0.0], [3.38, 4.85, 0.72], [2.5, 7.29, 1.34], [5.69, 5.28, 1.94], [3.68, 5.28, 23.94], [2.18, 7.29, 24.54], [5.99, 4.85, 25.16], [2.5, 3.21, 2.6], [0.98, 1.18, 3.24], [0.19, 3.63, 3.88], [3.32, 1.59, 4.53], [2.53, 4.02, 5.17], [0.98, 1.98, 5.82], [2.53, -0.05, 6.45], [3.32, 2.38, 7.08], [0.2, 0.34, 7.73], [0.98, 2.78, 8.37], [2.54, 0.73, 9.03], [-1.36, 3.18, 9.68], [0.2, 1.15, 10.3], [1.02, 3.56, 10.96], [2.5, 1.5, 11.61], [-1.31, 4.0, 12.21], [0.08, 1.91, 12.87], [1.2, 4.15, 13.62], [2.14, 1.74, 14.34], [-1.01, 3.73, 14.92], [-0.15, 1.3, 15.54], [1.29, 3.35, 16.22], [2.14, 0.89, 16.84], [-1.0, 2.9, 17.5], [-0.2, 0.47, 18.14], [1.36, 2.49, 18.8], [2.15, 0.05, 19.43], [-0.98, 2.08, 20.06], [2.15, 4.11, 20.7], [1.37, 1.66, 21.36], [-0.2, 3.68, 22.0], [3.71, 1.22, 22.64], [2.18, 3.24, 23.28], [0.15, 7.68, 2.6], [-1.36, 5.65, 3.24], [-2.15, 8.1, 3.88], [0.97, 6.06, 4.53], [0.19, 8.49, 5.17], [-1.36, 6.46, 5.82], [0.19, 4.42, 6.45], [0.98, 6.85, 7.09], [-2.15, 4.81, 7.74], [-1.36, 7.25, 8.38], [0.19, 5.21, 9.03], [-3.69, 7.64, 9.68], [-2.15, 5.62, 10.32], [-1.32, 8.04, 10.97], [0.17, 6.0, 11.6], [-3.67, 8.46, 12.21], [-2.27, 6.4, 12.88], [-1.1, 8.61, 13.61], [-0.18, 6.21, 14.31], [-3.34, 8.21, 14.89], [-2.5, 5.78, 15.56], [-1.0, 7.83, 16.2], [-0.22, 5.37, 16.85], [-3.31, 7.42, 17.5], [-2.54, 4.95, 18.15], [-0.98, 6.97, 18.79], [-0.19, 4.52, 19.43], [-3.32, 6.56, 20.06], [-0.19, 8.57, 20.7], [-0.97, 6.13, 21.35], [-2.54, 8.15, 22.0], [1.37, 5.69, 22.64], [-0.16, 7.71, 23.28], [7.18, 3.22, 2.6], [5.66, 1.18, 3.24], [4.87, 3.63, 3.88], [8.0, 1.59, 4.53], [7.22, 4.02, 5.18], [5.66, 1.99, 5.81], [7.22, -0.05, 6.45], [8.01, 2.38, 7.09], [4.88, 0.34, 7.72], [5.66, 2.78, 8.37], [7.23, 0.73, 9.02], [3.32, 3.18, 9.67], [4.88, 1.14, 10.27], [5.71, 3.58, 10.92], [7.2, 1.52, 11.59], [3.29, 3.98, 12.12], [4.9, 1.76, 12.73], [6.04, 4.16, 13.67], [6.89, 1.71, 14.32], [3.54, 3.84, 15.18], [4.51, 1.31, 15.54], [6.03, 3.35, 16.23], [6.81, 0.89, 16.84], [3.72, 2.91, 17.54], [4.48, 0.47, 18.14], [6.04, 2.49, 18.79], [6.83, 0.06, 19.43], [3.7, 2.07, 20.08], [6.83, 4.1, 20.7], [6.05, 1.66, 21.36], [4.49, 3.68, 22.01], [8.39, 1.22, 22.64], [6.86, 3.24, 23.28], [4.84, 7.68, 2.6], [3.32, 5.65, 3.24], [2.53, 8.1, 3.88], [5.66, 6.06, 4.53], [4.88, 8.49, 5.18], [3.32, 6.46, 5.82], [4.87, 4.42, 6.46], [5.66, 6.85, 7.09], [2.54, 4.81, 7.73], [3.33, 7.25, 8.37], [4.88, 5.22, 9.02], [0.98, 7.64, 9.66], [2.51, 5.65, 10.28], [3.38, 8.04, 10.96], [4.85, 6.01, 11.62], [1.08, 8.38, 12.2], [2.45, 6.34, 12.9], [3.58, 8.6, 13.62], [4.52, 6.22, 14.34], [1.31, 8.23, 14.88], [2.13, 5.85, 15.57], [3.69, 7.83, 16.21], [4.51, 5.41, 16.91], [1.36, 7.39, 17.5], [2.14, 4.95, 18.15], [3.7, 6.98, 18.8], [4.49, 4.53, 19.45], [1.36, 6.55, 20.06], [4.49, 8.58, 20.71], [3.71, 6.13, 21.36], [2.15, 8.15, 22.0], [6.05, 5.69, 22.64], [4.52, 7.71, 23.28], [4.3, 3.29, 13.62]]}, "run_times": ["search for forms and paths on the learned potential PET-MAD, 14 runs (96 to 161 atoms): 2 to 1,515 s each on 8 vCPUs (AMD EPYC, Intel Xeon).", "search for forms and paths on the learned potential PET-MAD (161 atoms): 2,651 s on 16 vCPUs (AMD EPYC).", "r²SCAN relaxations of forms, paths and saddles in the DFT code, 17 runs (160 to 161 atoms): 231 to 13,013 s each on 16 vCPUs (AMD EPYC, Intel Xeon).", "r²SCAN single point, with a search for lower electronic states, in the DFT code, 8 runs (160 to 161 atoms): 57 to 72 s each on one H100.", "PBEsol stresses of the perfect crystal, for its lattice, in the DFT code (2 atoms): 13 s on 16 vCPUs (AMD EPYC).", "PBEsol single point, with a search for lower electronic states, in the DFT code, 5 runs (160 to 161 atoms): 28 to 36 s each on one H100.", "RPBE stresses of the perfect crystal, for its lattice, in the DFT code (2 atoms): 13 s on 16 vCPUs (AMD EPYC).", "RPBE single point, with a search for lower electronic states, in the DFT code, 5 runs (160 to 161 atoms): 28 to 35 s each on one H100.", "r²SCAN relaxations of forms, paths and saddles in the DFT code, 3 runs (96 to 97 atoms): 268 to 1,624 s each on 8 vCPUs (AMD EPYC, Intel Xeon).", "r²SCAN single point, with a search for lower electronic states, in the DFT code, 4 runs (96 to 97 atoms): 676 to 835 s each on 8 vCPUs (AMD EPYC).", "PBEsol single point, with a search for lower electronic states, in the DFT code, 4 runs (96 to 97 atoms): 264 to 1,004 s each on 8 vCPUs (AMD EPYC, Intel Xeon).", "RPBE single point, with a search for lower electronic states, in the DFT code, 4 runs (96 to 97 atoms): 291 to 504 s each on 8 vCPUs (AMD EPYC, Intel Xeon)."]}